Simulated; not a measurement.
{"series": "Reactions of AlH(CH3)2 in the gas: abstraction at C–H", "what_changes": "the other molecule", "about": "These values are gathered from the members' own records, and the series may have further members that aren't given here. A pair of members is compared in the methods that have both. The methods disagree on it if two put it in opposite orders, each by more than any stated margin, and it's otherwise too close to tell if one is within that margin. Signs are counted likewise. A percentage is null where the mean size is within the margin. Agreement between methods doesn't show that they're right.", "quantities": [{"quantity": "the reaction's enthalpy at 298 K, in kJ/mol", "methods_and_checks": ["Single points in def2-TZVPD in PySCF, on ωB97X-D3(BJ) structures (or in a few cases ωB97X-V's) that the learned potential OrbMol-v2 proposed, with harmonic thermal terms. Each is one reaction of free molecules in the gas, which was listed by rule, and the pair may react faster in another way. Against measurements on small molecules, ωB97M-V missed three of our five marks. Its reaction enthalpies are off by 7 kJ/mol on average (8%) in 27 cases with no transition metal, which passed, and by 20 (24%) in 14 with one, which missed. Its 16 rates of abstraction are off threefold on average, which passed. Its 12 other rates are off twentyfold, and their changes between like cases by 106%, which missed. The worst are its only two of transition metals: Ti(NMe2)4 with NH3 is ten million times too slow, for no known reason, and Fe(CO)4 with H2, which changes spin, 20,000 times too fast. Its 20 activation energies are off by 7 kJ/mol (42%), which missed. In that order CCSD(T), which lacks that Ti case, is off by 6%, 16%, elevenfold, eightfold and 21%. Four more cases have no calculated rate. Nearly all the rates are of silanes and germanes, and none is of Mo, W, Ru, Rh or Ir, nor of an exchange between centres, a silylation, an addition to an oxo or a transfer of O."], "members": [{"member": "AlH(CH3)2 + Br → AlH(CH2)(CH3) + HBr", "note": "Its own record has doubts.", "ωB97M-V": 52.3, "PW6B95-D3(BJ)": 47.2, "PBE0-D3(BJ)": 41.5, "r²SCAN-D4": 28.9}, {"member": "AlH(CH3)2 + CF3 → AlH(CH2)(CH3) + CHF3", "ωB97M-V": -34.7, "PW6B95-D3(BJ)": -26.8, "PBE0-D3(BJ)": -26.1, "r²SCAN-D4": -26.5}, {"member": "AlH(CH3)2 + CH3 → AlH(CH2)(CH3) + CH4", "ωB97M-V": -28.3, "PW6B95-D3(BJ)": -30.4, "PBE0-D3(BJ)": -27.3, "r²SCAN-D4": -26.0}, {"member": "AlH(CH3)2 + Cl → AlH(CH2)(CH3) + HCl", "note": "Its own record has doubts.", "ωB97M-V": -20.8, "PW6B95-D3(BJ)": -19.9, "PBE0-D3(BJ)": -23.8, "r²SCAN-D4": -34.1}, {"member": "AlH(CH3)2 + F → AlH(CH2)(CH3) + HF", "note": "Its own record has doubts.", "ωB97M-V": -150.1, "PW6B95-D3(BJ)": -149.6, "PBE0-D3(BJ)": -149.8, "r²SCAN-D4": -161.3}, {"member": "AlH(CH3)2 + H → AlH(CH2)(CH3) + H2", "ωB97M-V": -20.7, "PW6B95-D3(BJ)": -22.2, "PBE0-D3(BJ)": -16.1, "r²SCAN-D4": -34.8}, {"member": "AlH(CH3)2 + NH2 → AlH(CH2)(CH3) + NH3", "note": "Its own record has doubts.", "ωB97M-V": -36.6, "PW6B95-D3(BJ)": -35.4, "PBE0-D3(BJ)": -35.8, "r²SCAN-D4": -36.1}, {"member": "AlH(CH3)2 + O → AlH(CH2)(CH3) + OH (O as a triplet)", "note": "Its own record has doubts.", "ωB97M-V": -19.3, "PW6B95-D3(BJ)": -17.2, "PBE0-D3(BJ)": -23.7, "r²SCAN-D4": -40.9}, {"member": "AlH(CH3)2 + OH → AlH(CH2)(CH3) + H2O", "note": "Its own record has doubts.", "ωB97M-V": -79.2, "PW6B95-D3(BJ)": -77.6, "PBE0-D3(BJ)": -79.0, "r²SCAN-D4": -84.4}], "agreement": {"margin": 4.0, "all methods": {"on_each_member's_sign": {"agree": 9, "disagree": 0}, "on_each_pair's_order": {"agree": 22, "disagree": 8, "too_close_to_tell": 6}}, "PW6B95-D3(BJ) against ωB97M-V": {"on_each_member's_sign": {"agree": 9, "disagree": 0}, "on_each_pair's_order": {"agree": 31, "disagree": 0, "too_close_to_tell": 5}, "mean_difference": 0.611, "mean_absolute_difference_as_percent_of_the_mean_size": 5.2, "mean_absolute_difference_in_changes_between_members_as_percent_of_their_mean_size": 6.9}, "PBE0-D3(BJ) against ωB97M-V": {"on_each_member's_sign": {"agree": 9, "disagree": 0}, "on_each_pair's_order": {"agree": 27, "disagree": 0, "too_close_to_tell": 9}, "mean_difference": -0.3, "mean_absolute_difference_as_percent_of_the_mean_size": 7.6, "mean_absolute_difference_in_changes_between_members_as_percent_of_their_mean_size": 10.9}, "r²SCAN-D4 against ωB97M-V": {"on_each_member's_sign": {"agree": 9, "disagree": 0}, "on_each_pair's_order": {"agree": 22, "disagree": 7, "too_close_to_tell": 7}, "mean_difference": -8.64, "mean_absolute_difference_as_percent_of_the_mean_size": 22.6, "mean_absolute_difference_in_changes_between_members_as_percent_of_their_mean_size": 22.7}}}, {"quantity": "the enthalpy of the fastest path's highest saddle over the free reactants at 298 K, in kJ/mol", "methods_and_checks": ["Single points in def2-TZVPD in PySCF, on ωB97X-D3(BJ) structures (or in a few cases ωB97X-V's) that the learned potential OrbMol-v2 proposed, with harmonic thermal terms. Each is one reaction of free molecules in the gas, which was listed by rule, and the pair may react faster in another way. Against measurements on small molecules, ωB97M-V missed three of our five marks. Its reaction enthalpies are off by 7 kJ/mol on average (8%) in 27 cases with no transition metal, which passed, and by 20 (24%) in 14 with one, which missed. Its 16 rates of abstraction are off threefold on average, which passed. Its 12 other rates are off twentyfold, and their changes between like cases by 106%, which missed. The worst are its only two of transition metals: Ti(NMe2)4 with NH3 is ten million times too slow, for no known reason, and Fe(CO)4 with H2, which changes spin, 20,000 times too fast. Its 20 activation energies are off by 7 kJ/mol (42%), which missed. In that order CCSD(T), which lacks that Ti case, is off by 6%, 16%, elevenfold, eightfold and 21%. Four more cases have no calculated rate. Nearly all the rates are of silanes and germanes, and none is of Mo, W, Ru, Rh or Ir, nor of an exchange between centres, a silylation, an addition to an oxo or a transfer of O."], "members": [{"member": "AlH(CH3)2 + Br → AlH(CH2)(CH3) + HBr", "note": "Its own record has doubts.", "ωB97M-V": 33.8, "PW6B95-D3(BJ)": 25.6, "PBE0-D3(BJ)": 16.6, "r²SCAN-D4": 4.0}, {"member": "AlH(CH3)2 + CF3 → AlH(CH2)(CH3) + CHF3", "ωB97M-V": 27.0, "PW6B95-D3(BJ)": 25.9, "PBE0-D3(BJ)": 22.5, "r²SCAN-D4": 14.5}, {"member": "AlH(CH3)2 + CH3 → AlH(CH2)(CH3) + CH4", "ωB97M-V": 46.1, "PW6B95-D3(BJ)": 34.8, "PBE0-D3(BJ)": 30.1, "r²SCAN-D4": 30.1}, {"member": "AlH(CH3)2 + Cl → AlH(CH2)(CH3) + HCl", "note": "Its own record has doubts.", "ωB97M-V": -39.3, "PW6B95-D3(BJ)": -42.6, "PBE0-D3(BJ)": -52.2, "r²SCAN-D4": -65.6}, {"member": "AlH(CH3)2 + F → AlH(CH2)(CH3) + HF", "note": "Its own record has doubts.", "ωB97M-V": -185.2, "PW6B95-D3(BJ)": -186.0, "PBE0-D3(BJ)": -189.9, "r²SCAN-D4": -210.4}, {"member": "AlH(CH3)2 + H → AlH(CH2)(CH3) + H2", "ωB97M-V": 29.2, "PW6B95-D3(BJ)": 20.1, "PBE0-D3(BJ)": 16.3, "r²SCAN-D4": 0.1}, {"member": "AlH(CH3)2 + NH2 → AlH(CH2)(CH3) + NH3", "note": "Its own record has doubts.", "ωB97M-V": -32.5, "PW6B95-D3(BJ)": -37.7, "PBE0-D3(BJ)": -47.7, "r²SCAN-D4": -57.6}, {"member": "AlH(CH3)2 + O → AlH(CH2)(CH3) + OH (O as a triplet)", "note": "Its own record has doubts.", "ωB97M-V": -104.4, "PW6B95-D3(BJ)": -111.6, "PBE0-D3(BJ)": -118.3, "r²SCAN-D4": -152.7}, {"member": "AlH(CH3)2 + OH → AlH(CH2)(CH3) + H2O", "note": "Its own record has doubts.", "ωB97M-V": -102.5, "PW6B95-D3(BJ)": -104.6, "PBE0-D3(BJ)": -113.5, "r²SCAN-D4": -130.5}], "agreement": {"margin": 4.0, "all methods": {"on_each_member's_sign": {"agree": 7, "disagree": 0, "too_close_to_tell": 2}, "on_each_pair's_order": {"agree": 32, "disagree": 1, "too_close_to_tell": 3}}, "PW6B95-D3(BJ) against ωB97M-V": {"on_each_member's_sign": {"agree": 9, "disagree": 0}, "on_each_pair's_order": {"agree": 33, "disagree": 0, "too_close_to_tell": 3}, "mean_difference": -5.37, "mean_absolute_difference_as_percent_of_the_mean_size": 8.0, "mean_absolute_difference_in_changes_between_members_as_percent_of_their_mean_size": 4.9}, "PBE0-D3(BJ) against ωB97M-V": {"on_each_member's_sign": {"agree": 9, "disagree": 0}, "on_each_pair's_order": {"agree": 32, "disagree": 1, "too_close_to_tell": 3}, "mean_difference": -12.0, "mean_absolute_difference_as_percent_of_the_mean_size": 18.1, "mean_absolute_difference_in_changes_between_members_as_percent_of_their_mean_size": 5.6}, "r²SCAN-D4 against ωB97M-V": {"on_each_member's_sign": {"agree": 7, "disagree": 0, "too_close_to_tell": 2}, "on_each_pair's_order": {"agree": 32, "disagree": 1, "too_close_to_tell": 3}, "mean_difference": -26.7, "mean_absolute_difference_as_percent_of_the_mean_size": 40.0, "mean_absolute_difference_in_changes_between_members_as_percent_of_their_mean_size": 11.7}}}]}